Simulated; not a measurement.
{"property": "how strain changes a point defect's energies", "host": "wurtzite AlN", "formula": "AlN", "defect": "K on a site of Al", "symbol": "K_Al", "method": "Plane-wave PAW DFT, in a supercell of 300 sites with one k-point at Γ, Gaussian smearing of 0.01 eV and no symmetry, at 0 K and without vibrations, dispersion or spin–orbit coupling. Each charge starts from its own lowest site, structure and spin, which a search of many sites, rebonded shapes and random moves had found in r²SCAN and HSE06, without strain. HSE06 relaxed the atoms to 0.005 eV/Å without strain, and to 0.01 at each strain of the series. DD-r²SCAN and r²SCAN each moved the atoms again, without strain. Each method has its own lattice and elastic constants, and its cutoff's middle is 510 eV in HSE06, 570 eV in DD-r²SCAN and 570 eV in r²SCAN. DD-r²SCAN is a dielectric-dependent global hybrid on r²SCAN, whose 23.6% of exact exchange is the inverse of r²SCAN's optical permittivity. G₀W₀ gives only the slope of the host's gap, on r²SCAN's orbitals and lattice and among 6×6×2 k-points, and warned that its gap or screening isn't converged. Each relaxed cell was searched for lower electronic states, with an open shell's net spin held. A strained one starts from the unstrained structure and magnetic order, so another form may come lower under strain. Dipoles come from the stress less the perfect supercell's, averaged over the defect's own symmetry. Charged formation energies have Kumagai and Oba's correction, with r²SCAN's static permittivity and its slope in the strain. Their dipoles take the band edge's own slope, in place of the program's estimated offset.", "known_error": "Against measurements, and as a share of their mean size, HSE06 missed the volumes of 12 dopants in Si, Ge, GaAs and diamond by 20% on average, the pressure shifts of 16 levels in Si, Ge, GaAs and InP by 19%, and the traceless dipoles of 6 defects in Si and diamond by 26%, with every clear sign right. Most of those levels' shifts are largely the band's own. No other host was checked, and so no oxide or nitride.", "definitions": "Strain and stress are positive in tension. The conventional cell's a lies along x and its b in the plane of x and y, and tensors are listed as xx, yy, zz, yz, xz and xy. The elastic dipole is minus the formation energy's slope in the strain, with the atoms' chemical potentials fixed. The relaxation volume is that energy's slope in the pressure, where 1 Å³ is 6.24 meV/GPa. It's the crystal's change of volume at a fixed number of sites. An atom's listed neighbours are only its nearest, and may leave out bonds that are over about a tenth longer. A charged defect's values depend on where its electrons go, and have the Fermi level tied to the valence band's top unless they name the conduction band. Where a strain splits either edge, dipoles and slopes take its mean, while the series takes the highest valence state and the lowest conduction one. Under biaxial strain the crystal is a film on the named plane with a free face, and under uniaxial stress a bar along the named direction with free sides, both by linear elasticity. Slopes are for the printed orientation under each equivalent plane or direction. The series takes at each sign the one that lowers the energy most, as if the defect could turn. Each charge is oriented and turned by itself, so the difference of two charges' printed slopes needn't be a level's. The values hold only for the printed form and its copies under the host's symmetry. Any form on an unlike site or along an unlike bond (basal instead of along c, or the reverse) wasn't strained, though it can lie close in energy and have slopes of the other sign.", "notes": ["At the charge 0: Another spin lay close in the search, so the spin is uncertain.", "By the search it can also take the charge +1 and +2, at which it wasn't strained."], "host_crystal": {"space_group": "P6_3mc", "a_b_c_Å": {"HSE06": [3.105, 3.105, 4.968], "DD-r²SCAN": [3.094, 3.094, 4.951], "r²SCAN": [3.107, 3.107, 4.979]}, "volume_per_atom_Å3": {"HSE06": 10.37, "DD-r²SCAN": 10.26, "r²SCAN": 10.41}, "bulk_modulus_GPa": {"HSE06": 212, "DD-r²SCAN": 220, "r²SCAN": 210}, "elastic_constants_in_HSE06_GPa": {"C11": 406, "C12": 140, "C13": 110, "C33": 381, "C44": 123, "C66": 133}, "band_gap_eV": {"HSE06": 5.62, "DD-r²SCAN": 6.79, "r²SCAN": 4.91}, "gap_under_pressure_meV_per_GPa": {"HSE06": 43.7, "DD-r²SCAN": 43.8, "r²SCAN": 42.1, "G₀W₀": 47.5}, "dipole_to_add_per_unit_charge_for_the_conduction_band_in_HSE06_eV": [12.2, 12.2, 4.4, 0.0, 0.0, 0.0]}, "states": [{"charge": 0, "net_spin_μB": 0, "structure_in_HSE06": {"point_group_within_0.1_Å": "m", "in_words": "One K has 4 N at 2.30 to 2.41 Å, 1 N at 2.99 Å and 12 Al at 3.08 to 3.30 Å, and lies 0.18 Å from a site of Al, which in the perfect crystal has 4 neighbours at a mean 1.89 Å. The host's other largest moves are N by 0.51 Å, N by 0.51 Å, N by 0.48 Å and N by 0.32 Å. The largest moments, in μB, are 0.69 on N and -0.69 on N.", "nearest_atoms_Å": ["K 0.00 0.00 0.00", "N -1.97 0.95 -0.72", "N 1.97 0.95 -0.72", "N 0.00 -2.27 -0.65", "N 0.00 -0.18 2.40", "N 0.00 -0.17 -2.99", "Al 1.61 2.62 0.06", "Al -1.61 2.62 0.06", "Al 1.57 0.72 2.62", "Al -1.61 0.74 -2.59", "Al -1.57 0.72 2.62", "Al 1.61 0.74 -2.59", "Al 0.00 -2.03 -2.45", "Al -3.22 -0.22 0.06", "Al 3.22 -0.22 0.06", "Al 0.00 -2.00 2.58", "Al 1.54 -2.92 0.03", "Al -1.54 -2.92 0.03"]}, "Bader_charges_and_volumes_in_HSE06": "K +0.73 e and 14.2 Å³; the perfect host's Al +2.48 e and 3.7 Å³; the perfect host's N -2.48 e and 17.0 Å³", "elastic_dipole_eV": {"HSE06": [22.3, 20.7, 19.3, -1.7, 0.0, 0.0], "DD-r²SCAN": [23.1, 21.3, 19.8, -1.9, 0.0, 0.0], "r²SCAN": [21.9, 20.5, 19.2, -1.7, 0.0, 0.0]}, "relaxation_volume_Å3": {"HSE06": 15.6, "DD-r²SCAN": 15.5, "r²SCAN": 15.6}, "slopes_of_the_formation_energy": {"meV_per_%_of_biaxial_strain": {"(0 0 1)": {"HSE06": -319, "DD-r²SCAN": -333, "r²SCAN": -319}}, "meV_per_%_of_strain_under_uniaxial_stress": {"[1 0 0]": {"HSE06": -123, "DD-r²SCAN": -130, "r²SCAN": -122}, "[1 1 0], [0 1 0]": {"HSE06": -108, "DD-r²SCAN": -113, "r²SCAN": -109}}}}, {"charge": -1, "net_spin_μB": 1, "structure_in_HSE06": {"point_group_within_0.04_Å": "m", "in_words": "One K has 4 N at 2.29 to 2.42 Å and 12 Al at 3.04 to 3.30 Å, and lies 0.18 Å from a site of Al, which in the perfect crystal has 4 neighbours at a mean 1.89 Å. The host's other largest moves are N by 0.57 Å, N by 0.55 Å, N by 0.37 Å and N by 0.37 Å. The largest moments, in μB, are 0.68 on N.", "nearest_atoms_Å": ["K 0.00 0.00 0.00", "N -1.84 1.06 -0.83", "N 0.15 -2.23 -0.76", "N 2.01 0.98 -0.76", "N 0.15 -0.09 2.42", "Al -1.42 0.82 2.55", "Al -3.08 -0.11 -0.03", "Al -1.44 2.72 -0.03", "Al -1.39 -2.84 -0.06", "Al 1.77 2.62 -0.06", "Al -1.45 0.84 -2.68", "Al 1.74 0.82 2.52", "Al 0.16 -1.92 2.52", "Al 0.16 -1.93 -2.54", "Al 1.75 0.83 -2.54", "Al 1.71 -2.82 -0.07", "Al 3.30 -0.07 -0.07"]}, "Bader_charges_and_volumes_in_HSE06": "K +0.71 e and 14.2 Å³", "elastic_dipole_eV": {"HSE06": [26.6, 25.7, 13.1, -0.9, 1.6, -0.7], "DD-r²SCAN": [27.4, 26.5, 13.5, -1.0, 1.7, -0.8], "r²SCAN": [26.3, 25.4, 12.5, -0.9, 1.5, -0.7]}, "relaxation_volume_Å3": {"HSE06": 16.0, "DD-r²SCAN": 15.9, "r²SCAN": 15.9}, "relaxation_volume_with_the_Fermi_level_at_the_conduction_band_Å3": {"HSE06": 9.1, "DD-r²SCAN": 8.9, "r²SCAN": 9.2}, "slopes_of_the_formation_energy": {"meV_per_%_of_biaxial_strain": {"(0 0 1)": {"HSE06": -447, "DD-r²SCAN": -463, "r²SCAN": -448}}, "meV_per_%_of_strain_under_uniaxial_stress": {"[1 0 0], [0 1 0]": {"HSE06": -164, "DD-r²SCAN": -171, "r²SCAN": -165}, "[1 1 0]": {"HSE06": -148, "DD-r²SCAN": -153, "r²SCAN": -149}}}}, {"charge": -2, "net_spin_μB": 0, "structure_in_HSE06": {"point_group_within_0.1_Å": "3m", "in_words": "One K has 4 N at 2.37 to 2.42 Å and 12 Al at 3.06 to 3.22 Å, and lies on a site of Al, which in the perfect crystal has 4 neighbours at a mean 1.89 Å. The host's other largest moves are N by 0.66 Å, N by 0.44 Å, N by 0.44 Å and N by 0.43 Å.", "nearest_atoms_Å": ["K 0.00 0.00 0.00", "N 0.00 -2.20 -0.87", "N -1.90 1.10 -0.87", "N 1.90 1.10 -0.87", "N 0.00 0.00 2.42", "Al 1.59 0.92 2.46", "Al 0.00 -1.83 2.46", "Al -1.59 0.92 2.46", "Al 1.55 -2.75 -0.16", "Al -1.55 -2.75 -0.16", "Al 1.61 2.72 -0.16", "Al -3.15 0.03 -0.16", "Al -1.60 2.72 -0.16", "Al 3.16 0.03 -0.16", "Al 0.00 -1.84 -2.64", "Al -1.59 0.92 -2.64", "Al 1.59 0.92 -2.64"]}, "Bader_charges_and_volumes_in_HSE06": "K +0.70 e and 14.3 Å³", "elastic_dipole_eV": {"HSE06": [31.5, 31.5, 8.7, 0.0, 0.0, 0.0], "DD-r²SCAN": [32.4, 32.4, 9.2, 0.0, 0.0, 0.0], "r²SCAN": [31.1, 31.1, 8.1, 0.0, 0.0, 0.0]}, "relaxation_volume_Å3": {"HSE06": 17.3, "DD-r²SCAN": 17.2, "r²SCAN": 17.2}, "relaxation_volume_with_the_Fermi_level_at_the_conduction_band_Å3": {"HSE06": 3.3, "DD-r²SCAN": 3.1, "r²SCAN": 3.7}, "slopes_of_the_formation_energy": {"meV_per_%_of_biaxial_strain": {"(0 0 1)": {"HSE06": -579, "DD-r²SCAN": -596, "r²SCAN": -577}}, "meV_per_%_of_strain_under_uniaxial_stress": {"[1 0 0], [1 1 0], [0 1 0]": {"HSE06": -205, "DD-r²SCAN": -212, "r²SCAN": -206}}}}], "levels": [{"transition": "(0/-1)", "above_the_valence_band_eV": {"HSE06": 1.68, "DD-r²SCAN": 2.27, "r²SCAN": 1.19}, "growth_of_its_distance_from_the_valence_band_meV_per_GPa": {"HSE06": 3, "DD-r²SCAN": 3, "r²SCAN": 2}, "growth_of_its_distance_from_the_conduction_band_meV_per_GPa": {"HSE06": 41, "DD-r²SCAN": 41, "r²SCAN": 40}}, {"transition": "(-1/-2)", "above_the_valence_band_eV": {"HSE06": 2.19, "DD-r²SCAN": 2.79, "r²SCAN": 1.72}, "growth_of_its_distance_from_the_valence_band_meV_per_GPa": {"HSE06": 8, "DD-r²SCAN": 8, "r²SCAN": 8}, "growth_of_its_distance_from_the_conduction_band_meV_per_GPa": {"HSE06": 36, "DD-r²SCAN": 36, "r²SCAN": 34}}], "agreement_of_the_methods": "Each of the defect's volumes and slopes has 3 methods. Of the 16 that aren't close to zero, they agree on every sign, and their range is a median 3% of the largest size. They agree on the order of the charges' volumes.", "series_in_HSE06": {"hydrostatic_pressure": {"volume_change_%": [-1.5, 0.0, 1.5], "pressure_GPa": [3.27, 0.0, -3.08], "band_gap_eV": [5.761, 5.623, 5.485], "charge_0": {"change_in_formation_energy_meV": [311, 0, -309], "mean_distance_from_K_to_its_4_nearest_N_Å": [2.332, 2.346, 2.36]}, "charge_-1": {"change_in_formation_energy_meV": [318, 0, -317], "mean_distance_from_K_to_its_4_nearest_N_Å": [2.345, 2.359, 2.373]}, "charge_-2": {"change_in_formation_energy_meV": [343, 0, -340], "mean_distance_from_K_to_its_4_nearest_N_Å": [2.365, 2.38, 2.394]}, "(0/-1)_above_the_valence_band_eV": [1.685, 1.678, 1.67], "(-1/-2)_above_the_valence_band_eV": [2.211, 2.186, 2.163]}, "biaxial_strain_on_(0 0 1)": {"strain_%": [-2.0, -1.0, 0.0, 1.0, 2.0], "stress_GPa": [-10.51, -5.05, 0.0, 4.65, 8.92], "volume_change_per_unit_strain": 1.42, "band_gap_eV": [6.014, 5.84, 5.623, 5.405, 5.189], "rise_of_the_valence_top_beyond_its_mean_slope_meV": [28, -2, 0, -4, -15], "charge_0": {"change_in_formation_energy_meV": [605, 311, 0, -325, -661], "mean_distance_from_K_to_its_4_nearest_N_Å": [2.316, 2.33, 2.346, 2.363, 2.382]}, "charge_-1": {"change_in_formation_energy_meV": [828, 441, 0, -450, -904], "mean_distance_from_K_to_its_4_nearest_N_Å": [2.333, 2.345, 2.359, 2.374, 2.389]}, "charge_-2": {"change_in_formation_energy_meV": [1054, 572, 0, -578, -1156], "mean_distance_from_K_to_its_4_nearest_N_Å": [2.356, 2.368, 2.38, 2.393, 2.406]}, "(0/-1)_above_the_valence_band_eV": [1.901, 1.807, 1.678, 1.553, 1.436], "(-1/-2)_above_the_valence_band_eV": [2.411, 2.317, 2.186, 2.058, 1.934]}, "uniaxial_stress_along_[1 0 0]_unless_another_is_named": {"strain_%": [-1.0, 0.0, 1.0], "stress_GPa": [-3.53, 0.0, 3.35], "volume_change_per_unit_strain": 0.51, "band_gap_eV": [5.698, 5.623, 5.544], "charge_0": {"direction": ["[1 1 0]", null, "[1 0 0]"], "change_in_formation_energy_meV": [102, 0, -128], "mean_distance_from_K_to_its_4_nearest_N_Å": [2.341, 2.346, 2.354]}, "charge_-1": {"direction": ["[1 1 0]", null, "[1 0 0]"], "change_in_formation_energy_meV": [142, 0, -169], "mean_distance_from_K_to_its_4_nearest_N_Å": [2.355, 2.359, 2.365]}, "charge_-2": {"change_in_formation_energy_meV": [200, 0, -209], "mean_distance_from_K_to_its_4_nearest_N_Å": [2.375, 2.38, 2.384]}, "(0/-1)_above_the_valence_band_eV": [1.719, 1.678, 1.637], "(-1/-2)_above_the_valence_band_eV": [2.243, 2.186, 2.146]}}, "run_times": ["HSE06 relaxation and search for lower states of the perfect supercell, in the DFT code (300 atoms): 30 s on one H100.", "HSE06 relaxation and search for lower states, in the DFT code, 3 runs (300 atoms): 1,248 to 2,264 s each on 16 vCPUs (AMD EPYC 9755, Intel Xeon).", "HSE06 relaxations and searches for lower states under strain of the perfect supercell, in the DFT code, 4 runs (300 atoms): 50 to 97 s each on one H200.", "HSE06 relaxations and searches for lower states under strain, in the DFT code, 3 runs (300 atoms): 6,964 to 11,538 s each on 16 vCPUs (AMD EPYC, Intel Xeon).", "DD-r²SCAN relaxation and search for lower states of the perfect supercell, in the DFT code (300 atoms): 43 s on one H200.", "DD-r²SCAN relaxation and search for lower states, in the DFT code, 3 runs (300 atoms): 1,151 to 3,240 s each on 16 vCPUs (AMD EPYC, Intel Xeon).", "r²SCAN relaxation and search for lower states of the perfect supercell, in the DFT code (300 atoms): 66 s on 16 vCPUs (AMD EPYC).", "r²SCAN relaxation and search for lower states, in the DFT code, 3 runs (300 atoms): 81 to 223 s each on 16 vCPUs (AMD EPYC, Intel Xeon 6975P-C)."]}